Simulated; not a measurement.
{"formula": "La2V3Ge4", "space_group": "P2_1/c", "property": "altermagnetism and spin splitting", "method": {"name": "r²SCAN", "program": "dft", "known_error": "Its classing of a given order agreed with a second analysis for all 137 antiferromagnets in our tests, so it is as sure as the calculated order and structure."}, "notes": ["The remaining notes are on the crystal's structure and ground state.", "r²SCAN can give a metal moments that are too large, or that the real one lacks, and can choose the wrong order.", "r²SCAN's large moments on V made several metals' volumes over 5% too large in our tests."], "values": {"is_altermagnet": false, "largest_spin_moment_within_a_sphere_μB": 1.98, "best_other_order_less_best_altermagnet_meV_per_magnetic_atom": -22}, "structure": {"cell": {"a": 7.257, "b": 7.231, "c": 7.165, "beta": 109.61}, "sites": [["La", "4e", 0.3145, 0.1673, 0.4441], ["V", "2a", 0, 0, 0], ["V", "4e", 0.2384, 0.6544, 0.2444], ["Ge", "4e", -0.0088, 0.1405, 0.6325], ["Ge", "4e", 0.3969, 0.5559, 0.6241]], "relaxed_in": "r²SCAN", "starting_structure": "a guess, made by putting other elements into a known structure and scaling its cell"}, "ground_state": {"method": "r²SCAN", "program": "dft", "energy_above_hull_meV_per_atom": 104, "magnetic_order": "antiferromagnetic"}, "notes_on_the_results": {"notes": ["In the calculated order, spins are opposed in all of the V1–V2 pairs at 3.12 Å and in all at 3.21 Å. An element's sites are numbered as they come in the structure. The real crystal's pattern can be another.", "It isn't an altermagnet, since a translation takes one spin's atoms to the other's, which makes the two spins' bands the same at every k-point. Of the orders that were searched, the best altermagnet lies 22 meV per V higher. That compares the best order of each sort on the structure and k-points of the search's rougher runs, and so leaves out what each gains by relaxing."]}}